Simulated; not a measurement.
{"formula": "Cs3Er(PO4)2", "space_group": "P-3m1", "property": "effective masses", "method": {"name": "r²SCAN without spin–orbit coupling or phonons, as the bare bands' conductivity masses, averaged over each edge's carriers at 300 K", "program": "Our DFT code and BoltzTraP2 26.3.1"}, "notes": ["A carrier's mass is the harmonic mean over directions.", "The distance to the next band is the least at one k-point, among the states within 0.1 eV of the edge.", "Real 4f levels, which are left out, can lie within the gap, and then take the place of a band edge.", "The remaining notes are on the crystal's structure and ground state.", "Er is calculated as trivalent, with its 4f electrons held in the core, so their moment and levels are left out. Its PAW file is pslibrary's, regenerated with an added f projector that was set by agreement with VASP.", "The gap in r²SCAN is usually too narrow, but the 4f levels that are left out, above all Pr's and Tb's, can really lie inside a wide gap, and make the real one narrower still."], "caution": "Some of these results are doubtful; see the notes after them.", "values": {"electron_mass_mₑ": 0.53, "electron_masses_by_direction_mₑ": {"in the ab plane": 0.52, "along c": 0.56}, "electron_density_of_states_mass_mₑ": 0.52, "effective_density_of_conduction_states_at_300_K_per_cm3": 9.4e+18, "conduction_bottom_at": "Γ", "distance_to_the_next_conduction_band_eV": 0.51, "hole_mass_mₑ": 5.6, "hole_masses_by_direction_mₑ": {"in the ab plane": 7.3, "along c": 3.8}, "hole_density_of_states_mass_mₑ": 12, "effective_density_of_valence_states_at_300_K_per_cm3": 1.1e+21, "valence_top_at": "A", "distance_to_the_next_valence_band_eV": 0.0}, "structure": {"cell": {"a": 5.741, "c": 8.571}, "sites": [["Cs", "1a", 0, 0, 0], ["Cs", "2d", "1/3", "2/3", 0.2285], ["Er", "1b", 0, 0, 0.5], ["P", "2d", "1/3", "2/3", 0.7054], ["O", "2d", "1/3", "2/3", 0.8835], ["O", "6i", 0.1861, 0.8139, 0.645]], "relaxed_in": "r²SCAN", "starting_structure": "a guess, made by putting other elements into another crystal's structure, and relaxing or resizing it with learned potentials"}, "ground_state": {"method": "r²SCAN", "program": "our DFT code", "energy_above_hull_meV_per_atom": 0, "magnetic_order_without_4f_moments": "none"}, "notes_on_the_results": {"notes": ["Two bands meet at the valence top, to within 5 meV."], "on_the_method": {"known_error": "We have no test on bands as narrow as its holes', whose masses depend strongly on the functional, and whose real carriers often hop as small polarons."}}, "run_times": {"this_property": ["Our DFT code, r²SCAN single point with band energies (14 atoms, 48 k-points, bands at 32 k-points): 14 s on 4 vCPUs (Intel Xeon).", "Our DFT code, r²SCAN single point with band energies, 4 runs (14 atoms, 48 k-points): from 4 s (bands at 107 k-points) to 18 s (bands at 320 k-points) on 16 vCPUs, summing to 40 s.", "BoltzTraP2, band interpolation and Boltzmann transport (14 atoms, 6 bands, 293 irreducible k-points): 5 s on 4 vCPUs (Intel Xeon).", "Together these used 12 vCPU-minutes."]}}